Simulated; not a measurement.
{"material": "Pm-3m BaZrO₃(110) on Pnma BaCeO₃(001)", "family": "junctions of semiconductors and insulators", "design": {"substrate": "BaCeO3", "film": "BaZrO3", "fit": 1}, "method": "One abrupt interface between two stoichiometric slabs in vacuum, at 0 K, with the film strained to the substrate. Indices are on the axes of each space group's standard setting. Each crystal was relaxed beforehand in r²SCAN+rVV10 in VASP. The learned potential PET-MAD ranked its faces and endings, and with D3 chose the arrangement, and but for magnetic metals and some other magnets set the film's thinning and inner displacements and each slab's far face, which DFT holds as they are. r²SCAN+rVV10 in our DFT code (PAW, 480 eV, dipole correction) relaxed up to 6 Å on each side of the interface, and the same atoms of each slab alone, for up to three pairs of endings. The values are those of the pair with the highest work of separation less the cost of its two cuts, which is the potential's less what the bare slabs gain in DFT. Band edges are those of the unstrained bulk crystals in HSE06, plus any spin–orbit shift from r²SCAN in VASP, lined up by the atoms' potentials in each slab's middle, and followed to the interface along any field there.", "check_against_measurements": {"summary": "The valence offsets were compared with published measurements on 103 pairs, whatever face was measured, and the conduction offsets on 40, many of them derived from measured gaps. They were 0.91 and 0.93 eV off (root mean square). Half of the valence offsets were within 0.38 eV, but 19 missed by over 1 eV, and the worst by 3.9 eV. Sorted afterwards, those with a face that is said to be made neutral by a partly filled plane, or with a warning of a field, did no better than predicting no change, and those with a gap of over 6 eV were about 1.2 eV off. The work and the dipole are unchecked. About a fifth of the library was added after this comparison: most of its magnets, ordered alloys and semimetals, every crystal of over 24 atoms, and those with Pr, Nd or a noble gas.", "properties": {"valence offset": {"bar": "missed, with a mean error in a change of 0.92 eV, against a bar of 0.35 and 1.76 for predicting no change", "least_change_taken_as_resolved": "0.95 eV"}, "conduction offset": {"bar": "missed, with a mean error in a change of 0.70 eV, against a bar of 0.35 and 1.42 for predicting no change", "least_change_taken_as_resolved": "0.95 eV"}}}, "warnings": ["Nothing tests how far the two crystals would react in time, or whether this interface could be grown. Other faces, endings or oxygen contents can give very different values."], "caution": "Some of these results are doubtful; see the notes after them.", "substrate": {"formula": "BaCeO3", "space_group": "Pnma", "lattice_lengths_A": [6.209, 8.765, 6.233], "face": "(001)", "cells_in_the_ending": 1, "outer_planes_before_relaxing": "O₂, O at 1.2 Å, Ba₂Ce₂ at 1.7 Å, O at 2.2 Å", "on_the_relaxed_bare_face": "each element's outermost atom lies at a depth of 0.0 Å for O, 0.9 Å for Ce and 0.9 Å for Ba", "hse06_gap_eV": 3.9, "r2scan_rvv10_gap_without_spin_orbit_coupling_eV": 2.53, "spin_orbit_coupling_included": true, "bare_ionisation_energy_eV": 6.16, "bare_electron_affinity_eV": 2.26}, "film": {"formula": "BaZrO3", "space_group": "Pm-3m", "lattice_lengths_A": [4.195, 4.195, 4.195], "face": "(110)", "cells_in_the_ending": 1, "outer_planes_before_relaxing": "O, BaZrO at 1.5 Å, O₂ at 3.0 Å (the cut goes through a plane of O₂, and leaves it partly filled, with O)", "on_the_relaxed_bare_face": "each element's outermost atom lies at a depth of 0.0 Å for O, 1.0 Å for Ba and 1.1 Å for Zr", "note": "The lattice lengths are the unstrained crystal's, and the bare levels the strained film's.", "hse06_gap_eV": 4.68, "r2scan_rvv10_gap_without_spin_orbit_coupling_eV": 3.74, "spin_orbit_coupling_included": true, "bare_ionisation_energy_eV": 6.95, "bare_electron_affinity_eV": 2.27}, "fit": "2 cells of BaZrO₃(110) on 1 of BaCeO₃(001), with [1-10] along [100], in 54.4 Å² and 130 atoms; the film is strained by +4.7% and +4.5% in the plane and −2.8% along its normal", "values": {"valence_offset_eV": -0.44, "conduction_offset_eV": 0.34, "work_of_separation_J_per_m2": 2.64, "shortest_distance_across_A": 2.09, "interface_dipole_eV": 0.36, "alignment": "straddling (type I), with the lower conduction edge in BaCeO₃ and the higher valence edge in BaCeO₃"}, "standard_errors": {"work_of_separation_J_per_m2": 0.04, "interface_dipole_eV": 0.06, "shortest_distance_across_A": 0.01}, "definitions": {"valence_offset_eV": "The film's valence edge less the substrate's.", "conduction_offset_eV": "The film's conduction edge less the substrate's.", "work_of_separation_J_per_m2": "The energy to part the interface into two relaxed slabs, with the film still strained.", "shortest_distance_across_A": "The shortest distance between an atom of the substrate and one of the film.", "interface_dipole_eV": "How far joining raises the film's levels against the substrate's, from where a common vacuum level puts them.", "standard_errors": "Rough allowances for tied endings, a field in a slab, charge in r²SCAN's bands or a semimetal's gap on the k-mesh. They aren't statistical, and leave out the method's own error."}, "search": ["the learned potential PET-MAD, with D3's dispersion, relaxed 48 placings of 3 pairs of endings, and has a work of separation of 2.70 J/m² for this one", "BaCeO₃ ends, before relaxing and in one cell of its face, in O₂, O at 1.2 Å, Ba₂Ce₂ at 1.7 Å, O at 2.2 Å", "BaZrO₃ ends, before relaxing and in one cell of its face, in O, BaZrO at 1.5 Å, O₂ at 3.0 Å (the cut goes through a plane of O₂, and leaves it partly filled, with O)"], "other_endings": ["in the same DFT with BaCeO₃ ending in O₂, O at 0.9 Å, Ba₂Ce₂ at 1.4 Å, O at 1.9 Å, which ranks 0.00 J/m² behind: valence offset −0.44 eV, conduction offset +0.34 eV, dipole +0.48 eV and work of separation 2.56 J/m², with a bare ionisation energy of 6.04 eV for BaCeO₃ and Zr–O nearest across (its joined cell's furthest atom, of O, moved 0.21 Å)", "in the same DFT with BaCeO₃ ending in O, O at 0.4 Å, O at 1.2 Å, Ba₂Ce₂ at 1.7 Å (the cut goes through a plane of O₂, and leaves it partly filled, with O), which ranks 0.03 J/m² behind: valence offset −0.45 eV, conduction offset +0.33 eV, dipole +0.40 eV and work of separation 2.60 J/m², with a bare ionisation energy of 6.11 eV for BaCeO₃ and Zr–O nearest across (its joined cell's furthest atom, of O, moved 3.11 Å; less sure, for a rearranged joined cell)", "another pair of endings ties with the first, in this ranking or in the potential's alone, so its values could have come first"], "bonding": "shortest distance across 2.09 Å (Zr–O, the film's atom first); contacts within 1.17 times their covalent radii and 0.7 Å of both atoms' shortest: Zr–O 3.7 per nm² at 2.09 Å, O–Ce 3.7 per nm² at 2.29 Å, Ba–O 1.8 per nm² at 2.66 Å, O–Ba 7.3 per nm² at 2.77–3.08 Å", "structure": {"cell_A": [[6.209, 0.0, 0.0], [0.0, 8.765, 0.0], [0.0, 0.0, 51.2]], "symbols": "O O O Ba Ce Ce Ba O O O O O O Ba Ce Ce Ba O O O O O O Ba Ce Ce Ba O O O O O O Ba Ce Ce Ba O O O O O O Ba Ce Ce Ba O O O O O O Ba Ce Ce Ba O O O O Ba Zr O O O Ba Zr O O O Ba Zr O O O Ba Zr O O O Ba Zr O O O Ba Zr O O O Ba Zr O O O Ba Zr O O O Ba Zr O O O Ba Zr O O O Ba Zr O O O Ba Zr O O O Ba Zr O O O Ba Zr O O", "substrate_atoms": 60, "positions_from_the_learned_potential_A": [[2.11, 4.45, 6.68], [2.11, 8.7, 6.68], [5.88, 2.19, 7.11], [3.34, 6.57, 7.54], [0.28, 0.07, 7.55], [0.28, 4.31, 7.55], [3.26, 2.19, 7.6], [6.1, 6.57, 7.77], [1.42, 3.83, 9.3], [1.42, 0.55, 9.3], [4.64, 4.18, 9.13], [4.64, 0.2, 9.13], [2.9, 6.57, 10.14], [6.1, 2.19, 10.68], [3.08, 0.0, 10.7], [3.07, 4.38, 10.7], [6.16, 6.58, 10.66], [3.24, 2.19, 11.21], [1.37, 4.76, 12.1], [1.37, 8.39, 12.1], [4.47, 4.76, 12.46], [4.47, 8.39, 12.46], [6.11, 2.19, 13.34], [2.97, 6.57, 13.79], [0.0, 0.0, 13.84], [0.0, 4.38, 13.84], [3.24, 2.19, 13.88], [0.1, 6.57, 14.33], [1.74, 4.01, 15.21], [1.74, 0.37, 15.21], [4.84, 4.01, 15.57], [4.84, 0.37, 15.57], [3.21, 6.57, 16.46], [0.14, 2.19, 16.91], [3.1, 0.0, 16.95], [3.1, 4.38, 16.95], [6.07, 6.57, 16.99], [3.0, 2.19, 17.45], [1.37, 4.76, 18.33], [1.37, 8.39, 18.33], [4.47, 4.76, 18.69], [4.47, 8.39, 18.69], [6.13, 2.19, 19.55], [2.97, 6.57, 20.03], [6.21, 0.0, 20.07], [6.21, 4.38, 20.07], [3.23, 2.19, 20.11], [0.1, 6.58, 20.58], [1.73, 4.03, 21.45], [1.73, 0.36, 21.45], [4.8, 3.94, 21.75], [4.8, 0.44, 21.75], [3.22, 6.57, 22.76], [0.1, 2.19, 23.25], [3.13, 0.02, 23.15], [3.13, 4.36, 23.15], [6.15, 6.57, 23.3], [2.97, 2.19, 23.62], [4.68, 4.57, 24.78], [4.69, 8.56, 24.77], [1.77, 8.76, 44.52], [3.05, 6.57, 43.55], [0.22, 8.76, 43.41], [6.14, 6.56, 43.4], [4.37, 8.76, 42.29], [1.33, 8.76, 41.8], [0.08, 6.57, 40.55], [3.16, 8.76, 40.62], [3.09, 6.56, 40.62], [1.57, 8.76, 39.16], [4.67, 8.76, 39.16], [3.12, 6.57, 37.72], [0.02, 8.76, 37.72], [0.02, 6.57, 37.72], [4.67, 8.76, 36.27], [1.57, 8.76, 36.27], [0.02, 6.57, 34.83], [3.12, 8.76, 34.83], [3.12, 6.57, 34.83], [1.57, 8.76, 33.39], [4.67, 8.76, 33.39], [3.12, 6.57, 31.95], [0.02, 8.76, 31.95], [0.02, 6.57, 31.95], [4.67, 8.76, 30.51], [1.57, 8.76, 30.51], [0.01, 6.57, 29.09], [3.12, 0.02, 29.07], [3.13, 6.56, 29.03], [1.62, 0.04, 27.58], [4.67, 0.06, 27.64], [3.11, 6.58, 26.22], [0.02, 8.74, 26.18], [0.01, 6.56, 26.37], [1.39, 8.52, 24.62], [1.77, 4.37, 44.52], [3.05, 2.19, 43.55], [0.22, 4.38, 43.41], [6.14, 2.18, 43.4], [4.37, 4.37, 42.29], [1.33, 4.37, 41.8], [0.08, 2.19, 40.55], [3.16, 4.38, 40.62], [3.09, 2.18, 40.62], [1.57, 4.37, 39.16], [4.67, 4.37, 39.16], [3.12, 2.18, 37.72], [0.02, 4.37, 37.72], [0.02, 2.18, 37.72], [4.67, 4.37, 36.27], [1.57, 4.37, 36.27], [0.02, 2.18, 34.83], [3.12, 4.37, 34.83], [3.12, 2.18, 34.83], [1.57, 4.37, 33.39], [4.67, 4.37, 33.39], [3.12, 2.18, 31.95], [0.02, 4.37, 31.95], [0.02, 2.18, 31.95], [4.67, 4.37, 30.51], [1.57, 4.37, 30.51], [0.02, 2.19, 29.06], [3.13, 4.38, 29.08], [3.11, 2.18, 29.11], [1.62, 4.31, 27.58], [4.68, 4.3, 27.64], [3.19, 2.2, 26.26], [0.02, 4.41, 26.18], [0.01, 2.18, 26.07], [1.38, 4.62, 24.62]], "relaxed_positions_A": [[2.11, 4.45, 6.68], [2.11, 8.7, 6.68], [5.88, 2.19, 7.11], [3.34, 6.57, 7.54], [0.28, 0.07, 7.55], [0.28, 4.31, 7.55], [3.26, 2.19, 7.6], [6.1, 6.57, 7.77], [1.42, 3.83, 9.3], [1.42, 0.55, 9.3], [4.64, 4.18, 9.13], [4.64, 0.2, 9.13], [2.9, 6.57, 10.14], [6.1, 2.19, 10.68], [3.08, 0.0, 10.7], [3.07, 4.38, 10.7], [6.16, 6.58, 10.66], [3.24, 2.19, 11.21], [1.37, 4.76, 12.1], [1.37, 8.39, 12.1], [4.47, 4.76, 12.46], [4.47, 8.39, 12.46], [6.11, 2.19, 13.34], [2.97, 6.57, 13.79], [0.0, 0.0, 13.84], [0.0, 4.38, 13.84], [3.24, 2.19, 13.88], [0.1, 6.57, 14.33], [1.74, 4.01, 15.21], [1.74, 0.37, 15.21], [4.84, 4.01, 15.57], [4.84, 0.37, 15.57], [3.21, 6.57, 16.46], [0.14, 2.19, 16.91], [3.1, 0.0, 16.95], [3.1, 4.38, 16.95], [6.07, 6.57, 16.99], [3.0, 2.19, 17.45], [1.37, 4.76, 18.33], [1.37, 8.39, 18.33], [4.47, 4.76, 18.69], [4.47, 8.39, 18.69], [6.13, 2.19, 19.56], [2.97, 6.57, 20.03], [6.21, 0.0, 20.07], [6.21, 4.38, 20.07], [3.23, 2.19, 20.1], [0.1, 6.57, 20.59], [1.73, 4.03, 21.46], [1.73, 0.35, 21.46], [4.81, 3.96, 21.76], [4.8, 0.43, 21.75], [3.21, 6.57, 22.79], [0.1, 2.19, 23.24], [3.13, 0.02, 23.16], [3.13, 4.36, 23.16], [6.15, 6.57, 23.3], [2.99, 2.19, 23.62], [4.68, 4.57, 24.78], [4.68, 8.56, 24.78], [1.77, 8.76, 44.53], [3.06, 6.58, 43.56], [0.23, 8.77, 43.41], [6.14, 6.57, 43.41], [4.37, 8.76, 42.29], [1.33, 8.76, 41.8], [0.09, 6.57, 40.56], [3.16, 8.77, 40.63], [3.09, 6.57, 40.62], [1.57, 8.76, 39.16], [4.68, 8.76, 39.16], [3.12, 6.57, 37.72], [0.02, 8.76, 37.72], [0.02, 6.57, 37.72], [4.68, 8.76, 36.28], [1.57, 8.76, 36.28], [0.02, 6.57, 34.84], [3.12, 8.76, 34.84], [3.12, 6.57, 34.84], [1.57, 8.76, 33.39], [4.68, 8.76, 33.39], [3.12, 6.57, 31.95], [0.02, 8.76, 31.95], [0.02, 6.57, 31.95], [4.68, 8.76, 30.51], [1.57, 8.76, 30.51], [0.01, 6.58, 29.09], [3.13, 0.02, 29.07], [3.13, 6.56, 29.04], [1.63, 0.04, 27.58], [4.68, 0.07, 27.64], [3.11, 6.58, 26.22], [0.02, 8.74, 26.18], [0.01, 6.56, 26.38], [1.39, 8.52, 24.63], [1.77, 4.38, 44.53], [3.06, 2.19, 43.56], [0.23, 4.38, 43.41], [6.14, 2.19, 43.41], [4.37, 4.38, 42.29], [1.33, 4.38, 41.8], [0.09, 2.19, 40.56], [3.16, 4.38, 40.63], [3.09, 2.19, 40.62], [1.57, 4.38, 39.16], [4.68, 4.38, 39.16], [3.12, 2.19, 37.72], [0.02, 4.38, 37.72], [0.02, 2.19, 37.72], [4.68, 4.38, 36.28], [1.57, 4.38, 36.28], [0.02, 2.19, 34.84], [3.12, 4.38, 34.84], [3.12, 2.19, 34.84], [1.57, 4.38, 33.39], [4.68, 4.38, 33.39], [3.12, 2.19, 31.95], [0.02, 4.38, 31.95], [0.02, 2.19, 31.95], [4.68, 4.38, 30.51], [1.57, 4.38, 30.51], [0.03, 2.2, 29.06], [3.13, 4.38, 29.07], [3.11, 2.18, 29.12], [1.63, 4.32, 27.58], [4.68, 4.3, 27.65], [3.18, 2.2, 26.27], [0.02, 4.42, 26.18], [0.02, 2.18, 26.08], [1.38, 4.61, 24.62]], "largest_force_eV_per_A": 0.045}, "notes_on_the_results": {"warnings": ["In the slab of BaZrO₃, the elements' potentials have shifted from the bulk's by amounts that differ by 0.48 eV, and their mean places its edges.", "BaZrO₃'s bare levels, and so the dipole, are those of its partly filled plane, and may be far from a real surface's. So may the line-up, where the crystals hardly bond."]}, "run_times": ["structure search with the learned potential PET-MAD and D3 (130 atoms): 504 s on 16 vCPUs (AMD EPYC).", "r²SCAN+rVV10 potentials and edges of a bulk crystal in our DFT code (20 atoms): 60 s on 16 vCPUs (Intel Xeon).", "HSE06 band edges of a bulk crystal in our DFT code (20 atoms): 95 s on 60 vCPUs (AMD EPYC).", "r²SCAN+rVV10 potentials and edges of a bulk crystal in our DFT code (5 atoms): 5 s on 16 vCPUs (AMD EPYC).", "HSE06 band edges of a bulk crystal in our DFT code (5 atoms): 5 s on 16 vCPUs (AMD EPYC).", "r²SCAN+rVV10 relaxation of a slab in our DFT code, 6 runs (60 to 130 atoms): 387 to 4,871 s each on 16 vCPUs (AMD EPYC, Intel Xeon).", "r²SCAN+rVV10 single point of a slab in our DFT code, 6 runs (60 to 130 atoms): 164 to 3,632 s each on 16 vCPUs (AMD EPYC).", "r²SCAN+rVV10 relaxation of a slab in our DFT code (70 atoms): 106 s on 16 vCPUs (Intel Xeon).", "r²SCAN+rVV10 single point of a slab in our DFT code (70 atoms): 49 s on 16 vCPUs (AMD EPYC)."]}